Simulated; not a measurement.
{"formula": "MnPd2Pt5", "space_group": "I4/mmm", "property": "orbital make-up of the electronic states", "method": {"name": "r²SCAN, with Löwdin's projections of the states", "program": "our DFT code", "known_error": "In our tests on 61 crystals, our DFT code and VASP agreed within 0.05 eV on a centre and 1 point on a share nine times in ten, but another choice of orbitals often changes a share by 10 to 60% of itself, and typically moves a centre by 0.1 eV, or by 0.3 for an early metal's d and 0.7 for a metal's p."}, "notes": ["Our DFT code projects the states on free atoms' orbitals, made orthogonal by Löwdin's method, and our own script averages over energy, so counts and shares are approximate.", "A shell's centre is the mean energy of the middle 80% of its filled states, over all its element's atoms, and its marks are the means around their 10% and 90% points. Its count includes its share of the bonds, so a formally empty shell has one too.", "Energies are from the Fermi level, and states are counted down to −12 eV. A shell may have gaps between its marks, so its centre is a mean and needn't be a level. Weight in a distant band can pull a mark far out, and the centre too.", "Densities of states are of both spins, and are converged to about 5%, except beside narrow peaks and in dips. Those at the Fermi level are averaged over about 0.1 eV, so beside a steep edge they take in its tail.", "The rest of the states lies in shells that aren't named, such as most elements' outer s, or in no orbital, as between the atoms. Most metals' empty p shells aren't projected on, so their neighbours' counts and shares take in part of that weight.", "These states are calculated without spin–orbit coupling, which would split Pt 5d.", "The remaining notes are on the crystal's structure and ground state.", "r²SCAN can give a metal moments that are too large, or that the real one lacks, and can choose the wrong order."], "values": {"filled_shells": {"Mn 3d": {"electrons_per_atom": 5.5, "centre_eV": -2.83, "lower_mark_eV": -5.3, "upper_mark_eV": -0.9}, "Pd 4d": {"electrons_per_atom": 9.3, "centre_eV": -2.68, "lower_mark_eV": -5.1, "upper_mark_eV": -0.6}, "Pt 5d": {"electrons_per_atom": 9.0, "centre_eV": -3.36, "lower_mark_eV": -5.8, "upper_mark_eV": -0.8}}, "states_at_the_fermi_level_per_eV_per_atom": 0.87, "mean_states_per_eV_per_atom_in_ranges_from_the_fermi_level": {"−1.5 to 0 eV": 1.33, "−0.3 to 0 eV": 1.02, "0 to 0.3 eV": 0.85, "0 to 1.5 eV": 0.48}, "shares_at_the_fermi_level_percent": {"Pt 5d": 64, "Pd 4d": 24, "Mn 3d": 3, "the rest": 9}, "states_at_the_fermi_level_per_eV_per_atom_of_its_element": {"Mn 3d": 0.18, "Pd 4d": 0.86, "Pt 5d": 0.89}}, "structure": {"cell": {"a": 3.904, "c": 15.776}, "sites": [["Mn", "2a", 0, 0, 0], ["Pd", "4e", 0, 0, 0.2533], ["Pt", "2b", 0, 0, 0.5], ["Pt", "8g", 0, 0.5, 0.1224]], "relaxed_in": "r²SCAN", "starting_structure": "a guess, made by putting other elements into another crystal's structure, and relaxing or resizing it with learned potentials"}, "ground_state": {"method": "r²SCAN", "program": "our DFT code", "energy_above_hull_meV_per_atom": 0, "magnetic_order": "ferromagnetic"}, "notes_on_the_results": {"notes": ["Within 1.5 eV of the Fermi level the density of states, per eV and atom and averaged over about 0.1 eV, is highest (1.47) at −1.00 eV. Within 1.5 eV of the Fermi level it is lowest (0.25) at +0.70 eV."]}, "run_times": {"this_property": ["Our DFT code, r²SCAN single point with density of states (8 atoms, 9×9×9 k-mesh, 17×17×17 k-mesh for the density of states, spin-polarised): 50 s on 16 vCPUs (AMD EPYC)."]}}